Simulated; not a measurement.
{"property": "segregation of a dopant, solute or vacancy to a planar fault", "host": "Ru", "host_structure": "hcp", "fault": "top of the slip by 1/3[1 -1 0 0] on (0 0 0 1)", "guest": "As on a site of Ru", "series": ["Guests on sites of Ru at the top of the slip by 1/3[1 -1 0 0] on (0 0 0 1) in hcp Ru"], "definition": "A segregation energy is that of the cell with the guest at a site, less that with it at the reference, 9.7 Å from the fault's middle. A negative one means that the fault binds the guest. The crystal has slipped by 0.56 of the vector, where its energy is highest, so a negative one lowers the barrier to slip.", "method": "r²SCAN, with plane waves and PAW, in a fixed periodic cell of 120 sites, in which the faults lie 21 Å apart and the guest 9.4 Å from its images. The learned potential PET-MAD, which knows no charge, relaxed 15 starts, with the guest or its neighbours pushed off each site. r²SCAN relaxed every atom, from each ideal site, keeping each start's symmetry, with each atomic plane's centre held sideways. The plane waves faded out smoothly about a cutoff of 450 eV, with Gaussian smearing of 0.2 eV, and energies are taken to zero width. It was relaxed on 4×4×1 k-points, and its energy is on 7×7×2. The DFT code's search for lower electronic states ran on each final structure, on the coarser mesh, and included magnetic ones. PBEsol and RPBE repeated the main sites as single points on r²SCAN's structures, at 360 and 360 eV. The structures were scaled by 0.996 for PBEsol and 1.011 for RPBE, which brings the pure host to that functional's own volume. There is no spin–orbit coupling, and no vibration or temperature. Neighbours are listed out to 3.22 Å, or to 1.22 times the nearest one's distance if that is more.", "known_errors": "These segregation energies haven't been checked against measurements. Wider or longer cells, or denser k-meshes, moved the energies of ten substitutional solutes in nonmagnetic elemental metals by 0.005 eV (5%) on average, and at most by 0.02. Larger cells weren't tried in compounds. A search with three times the starts and no symmetry changed one of 13 cases drawn at random, none of them an interstitial, by over 0.01 eV. That was Ni in TiN, by 0.06, which can leave its site in several directions. A metal's expansion is an estimate, corrected by the finer mesh's stress and a guessed stiffness, and can differ by 0.05 Å from its relaxed structure's.", "doubts": ["Some of these results are doubtful; see the notes after them."], "segregation_energy_on_the_site_nearest_the_fault's_middle_eV": {"r2SCAN": -0.719, "PBEsol": -0.708, "RPBE": -0.667}, "agreement": "The methods agree on the sign. They span 0.052, or 7% of their mean size.", "sites": [{"height_ang": -1.15, "segregation_energy_eV": {"r2SCAN": -0.719, "PBEsol": -0.708, "RPBE": -0.667}, "r2SCAN": {"without_the_guest": {"neighbours_ang": "3 Ru at 2.618, 2 Ru at 2.673, 6 Ru at 2.704, 1 Ru at 3.219", "bader_charge_e": -0.02}, "neighbours_ang": "2 Ru at 2.621, 2 Ru at 2.636, 1 Ru at 2.650, 2 Ru at 2.713, 2 Ru at 2.754, 2 Ru at 2.807", "move_off_the_site_ang": 0.03, "bader_charge_e": -0.19, "segregation_on_the_coarser_mesh_eV": -0.669}}, {"height_ang": -3.25, "segregation_energy_eV": {"r2SCAN": 0.069, "PBEsol": 0.067, "RPBE": 0.062}, "r2SCAN": {"without_the_guest": {"neighbours_ang": "3 Ru at 2.618, 3 Ru at 2.633, 6 Ru at 2.704", "bader_charge_e": 0.02}, "neighbours_ang": "1 Ru at 2.604, 2 Ru at 2.642, 5 Ru at 2.713, 2 Ru at 2.719, 2 Ru at 2.740", "move_off_the_site_ang": 0.07, "bader_charge_e": -0.14, "segregation_on_the_coarser_mesh_eV": 0.071}}, {"height_ang": -5.37, "segregation_energy_eV": {"r2SCAN": 0.048}, "r2SCAN": {"without_the_guest": {"neighbours_ang": "3 Ru at 2.633, 3 Ru at 2.654, 6 Ru at 2.704", "bader_charge_e": 0.0}, "neighbours_ang": "3 Ru at 2.654, 3 Ru at 2.672, 2 Ru at 2.727, 2 Ru at 2.735, 2 Ru at 2.744", "move_off_the_site_ang": 0.03, "bader_charge_e": -0.16, "segregation_on_the_coarser_mesh_eV": 0.075}}, {"height_ang": -7.52, "segregation_energy_eV": {"r2SCAN": -0.049}, "r2SCAN": {"without_the_guest": {"neighbours_ang": "3 Ru at 2.643, 3 Ru at 2.654, 6 Ru at 2.704", "bader_charge_e": -0.01}, "neighbours_ang": "3 Ru at 2.665, 2 Ru at 2.675, 1 Ru at 2.682, 6 Ru at 2.737", "move_off_the_site_ang": 0.0, "bader_charge_e": -0.17, "segregation_on_the_coarser_mesh_eV": -0.026}}, {"height_ang": 9.65, "role": "the reference", "stands_at_eV": 0.0, "r2SCAN": {"without_the_guest": {"neighbours_ang": "3 Ru at 2.636, 3 Ru at 2.643, 6 Ru at 2.704", "bader_charge_e": 0.0}, "neighbours_ang": "3 Ru at 2.661, 3 Ru at 2.669, 4 Ru at 2.731, 2 Ru at 2.735", "move_off_the_site_ang": 0.01, "bader_charge_e": -0.16}}], "change_in_the_fault's_energy_for_each_percent_of_those_sites_mJ_per_m2": {"about": "It's an estimate for dilute guests spread at random, with no segregation. One part sums the energies on the 6 atomic planes of Ru nearest the fault, and is uncertain by about 7.4, from the reference alone. The other is from the fault's own stress, as each per cent changes the lattice by +0.029%, taken as alike along all axes.", "r2SCAN": -30.2, "its_parts": {"from_the_sites": -30.4, "from_the_lattice": 0.3}}, "relaxation_volume_at_the_reference_from_the_cell's_pressure_r2SCAN_ang3": 1.2, "clean_fault_r2SCAN": {"energy_mJ_per_m2": 1026, "expansion_along_the_normal_ang": 0.11, "volume_for_each_site_ang3": 13.57}, "perfect_crystal_r2SCAN": {"space_group": "P6_3/mmc (194)", "unstrained_cell_to_which_the_indices_refer": {"a_ang": 2.704, "b_ang": 2.704, "c_ang": 4.263, "alpha": 90.0, "beta": 90.0, "gamma": 120.0}, "bulk_modulus_at_fixed_shape_and_sites_GPa": 338}, "structures_r2SCAN": {"about": "The atoms are those nearest the guest, in Å from it, with z along the fault's normal.", "cell_ang": [[8.113, -4.684, 0.0], [0.0, 9.368, 0.0], [0.0, 0.874, 21.427]], "at_a_height_of_-1.15_ang": ["As 0.000 0.000 0.000", "Ru -1.349 0.061 2.247", "Ru 1.349 0.061 2.247", "Ru -1.353 -0.811 -2.113", "Ru 1.353 -0.811 -2.113", "Ru 0.000 1.549 -2.150", "Ru 1.378 2.338 0.024", "Ru -1.378 2.338 0.024", "Ru -1.359 -2.395 0.044", "Ru 1.359 -2.395 0.044", "Ru 2.807 -0.029 -0.018", "Ru -2.807 -0.029 -0.018", "Ru 0.000 -2.312 2.333", "Ru 0.000 2.422 2.304", "Ru 2.696 1.530 -2.108", "Ru -2.696 1.530 -2.108", "Ru 0.000 -3.147 -2.097", "Ru 0.000 -0.027 -4.224", "Ru -2.721 -2.279 2.313", "Ru 2.721 -2.279 2.313", "Ru 2.715 2.414 2.303", "Ru -2.715 2.414 2.303", "Ru 0.000 0.843 4.381", "Ru -1.352 3.870 -2.117", "Ru 0.000 4.643 -0.021", "Ru -2.699 -3.148 -2.116", "Ru 2.699 -3.148 -2.116", "Ru 4.054 2.306 -0.012", "Ru -4.054 2.306 -0.012", "Ru -1.350 -1.492 4.406"], "at_the_reference": ["As 0.000 0.000 0.000", "Ru 1.360 0.782 -2.150", "Ru 0.000 -1.572 -2.147", "Ru -1.360 0.782 -2.150", "Ru 1.356 0.780 2.162", "Ru -1.356 0.780 2.162", "Ru 0.000 -1.568 2.162", "Ru 1.353 2.370 0.010", "Ru -1.353 2.370 0.010", "Ru 2.732 -0.017 0.011", "Ru -2.732 -0.017 0.011", "Ru -1.379 -2.362 0.013", "Ru 1.379 -2.362 0.013", "Ru -2.708 -1.565 -2.124", "Ru 2.708 -1.565 -2.124", "Ru 0.000 3.126 -2.126", "Ru 0.000 3.125 2.138", "Ru -2.707 -1.565 2.140", "Ru 2.707 -1.565 2.140", "Ru 0.000 -0.005 -4.250", "Ru 0.000 -0.003 4.254", "Ru -2.706 3.121 -2.124", "Ru -1.352 -3.908 -2.126", "Ru 1.352 -3.908 -2.126", "Ru 2.707 3.121 2.140", "Ru -2.707 3.121 2.140", "Ru 1.352 -3.909 2.142", "Ru 4.054 2.337 0.013", "Ru -4.054 2.337 0.013", "Ru 0.000 -4.681 0.013"]}, "notes_on_the_results": {"doubts": ["The two farthest sites differ by 0.049 eV, or 7% of the largest energy near the fault, so the reference is that uncertain."]}, "run_times": ["r²SCAN relaxation of the perfect crystal, in the DFT code (2 atoms): 19 s on 8 vCPUs (AMD EPYC).", "r²SCAN single points of the perfect crystal, in the DFT code (10 atoms): 38 s on 8 vCPUs (AMD EPYC).", "r²SCAN relaxations and single points along a slip, in the DFT code, 2 runs (10 atoms): 110 to 1,107 s each on 16 vCPUs (AMD EPYC).", "a search of a guest's sites and forms on the learned potential PET-MAD (120 atoms): 82 s on 16 vCPUs (AMD EPYC).", "r²SCAN runs of the wide cell without a guest, in the DFT code, 2 runs (120 atoms): 188 to 1,197 s each on 16 vCPUs (AMD EPYC).", "r²SCAN relaxation and single point of a guest at one site, in the DFT code, 5 runs (120 atoms): 2,338 to 3,197 s each on 16 vCPUs (AMD EPYC).", "PBEsol search for the perfect crystal's volume, in the DFT code (2 atoms): 7 s on 8 vCPUs (AMD EPYC).", "PBEsol single points on r²SCAN's structures, in the DFT code, 3 runs (120 atoms): 880 to 1,003 s each on 16 vCPUs (AMD EPYC).", "RPBE search for the perfect crystal's volume, in the DFT code (2 atoms): 9 s on 8 vCPUs (AMD EPYC).", "RPBE single points on r²SCAN's structures, in the DFT code, 3 runs (120 atoms): 917 to 1,244 s each on 16 vCPUs (AMD EPYC)."]}